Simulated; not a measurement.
{"material": "Pnma HfSi(001) on P4₁2₁2 TeO₂(110)", "family": "metals on semiconductors and insulators", "design": {"substrate": "TeO2", "film": "HfSi", "fit": 1}, "method": "One abrupt interface between two stoichiometric slabs in vacuum, at 0 K, with the film strained to the substrate. Indices are on the axes of each space group's standard setting. Each crystal was relaxed beforehand in r²SCAN+rVV10 in VASP. The learned potential PET-MAD ranked its faces and endings, and with D3 chose the arrangement, and but for magnetic metals and some other magnets set the film's thinning and inner displacements and each slab's far face, which DFT holds as they are. r²SCAN+rVV10 in our DFT code (PAW, 480 eV, dipole correction) relaxed up to 6 Å on each side of the interface, and the same atoms of each slab alone, for up to three pairs of endings. The values are those of the pair with the highest work of separation less the cost of its two cuts, which is the potential's less what the bare slabs gain in DFT. Band edges are those of the unstrained bulk crystals in HSE06, plus any spin–orbit shift from r²SCAN in VASP, lined up by the atoms' potentials in each slab's middle, and followed to the interface along any field there.", "check_against_measurements": {"summary": "The barriers were compared with published measurements on 249 pairs, whatever face was measured and with a pair's two barriers related by its measured gap, and were 0.45 eV off for electrons and 0.53 for holes (root mean square), with the largest misses on wide gaps. Their differences between two substrates under one metal beat predicting none, though for electrons only narrowly without the gaps of over 5 eV, but those between two metals on one substrate didn't: they were 0.44 eV off against 0.38, though 70% of those measured at 0.2 eV or more had the right sign. The works were compared with those of 62 pairs, mostly from liquid drops on ceramics or glass and then raised by 28% (the median by which the solid metals' calculated surface energies exceed their liquids' measured surface tensions), and were 0.76 J/m² too high on average, most of all on nitrides, SiC and diamond, and their differences were worse than predicting none (1.04 against 0.54 J/m²). The dipole is unchecked. Where two metals' barriers were calculated to differ by 0.65 eV or more, the measured difference was typically a third of that, so a ranking of metals is the calculation's, and may not hold in real contacts. The 25 electron barriers that were calculated at 0.6 eV or less, with 1.5 eV or more for holes, were 0.5 eV too low on average. About a fifth of the library was added after this comparison: most of its magnets, ordered alloys and semimetals, every crystal of over 24 atoms, and those with Pr, Nd or a noble gas. Eleven electron barriers with those metals, seven of them Cr's, were then 0.77 eV off, or 0.43 without Cr on BN, which was 2.2 eV too low. Three more were stopped unfinished.", "properties": {"electron barrier": {"bar": "missed, with an error in a change of substrate of 0.63 eV, against a bar of 0.40 and 1.31 for predicting no change", "least_change_taken_as_resolved": "0.65 eV"}, "hole barrier": {"bar": "missed, with an error in a change of substrate of 0.80 eV, against a bar of 0.40 and 1.71 for predicting no change", "least_change_taken_as_resolved": "0.8 eV"}}, "failed": {"a barrier's change between two metals on one substrate": "an error of 0.44 eV, against a bar of 0.40 and 0.38 for predicting no change", "work of separation": "an error in a change of 1.04 J/m², against a bar of 0.45 and 0.54 for predicting no change"}}, "known_limit": "Against measurements of liquid metals on crystals with a gap, this method's works of separation did worse than predicting no change. They are those of ideal, clean faces, and can be many times the measured ones, above all on diamond, SiC and nitrides.", "warnings": ["Nothing tests how far the two crystals would react in time, or whether this interface could be grown. Other faces, endings or oxygen contents can give very different values."], "caution": "Some of these results are doubtful; see the notes after them.", "substrate": {"formula": "TeO2", "space_group": "P4_12_12", "lattice_lengths_A": [4.776, 4.776, 7.6], "face": "(110)", "cells_in_the_ending": 1, "outer_planes_before_relaxing": "O, Te₂ at 0.5 Å, O at 0.8 Å, O₂ at 1.7 Å (the cut goes through a plane of TeO₂, and leaves it partly filled, with O)", "on_the_relaxed_bare_face": "each element's outermost atom lies at a depth of 0.0 Å for O and 0.4 Å for Te", "hse06_gap_eV": 4.13, "r2scan_rvv10_gap_without_spin_orbit_coupling_eV": 3.46, "spin_orbit_coupling_included": true, "bare_ionisation_energy_eV": 6.06, "bare_electron_affinity_eV": 1.93}, "film": {"formula": "HfSi", "space_group": "Pnma", "lattice_lengths_A": [6.853, 3.761, 5.218], "face": "(001)", "cells_in_the_ending": 1, "outer_planes_before_relaxing": "HfSi, HfSi at 1.3 Å, HfSi at 2.6 Å", "on_the_relaxed_bare_face": "each element's outermost atom lies at a depth of 0.0 Å for Si and 0.1 Å for Hf", "note": "The lattice lengths are the unstrained crystal's, and the bare levels the strained film's.", "bare_work_function_eV": 3.79}, "fit": "2 cells of HfSi(001) on 1 of TeO₂(110), with [100] along [1-10], in 51.3 Å² and 112 atoms; the film is strained by +1.0% and −1.5% in the plane and +0.1% along its normal", "values": {"electron_barrier_eV": 2.19, "hole_barrier_eV": 1.94, "work_of_separation_J_per_m2": 1.77, "shortest_distance_across_A": 1.91, "interface_dipole_eV": -0.33}, "standard_errors": {}, "definitions": {"electron_barrier_eV": "The substrate's conduction edge less the Fermi level.", "hole_barrier_eV": "The Fermi level less the substrate's valence edge.", "work_of_separation_J_per_m2": "The energy to part the interface into two relaxed slabs, with the film still strained.", "shortest_distance_across_A": "The shortest distance between an atom of the substrate and one of the film.", "interface_dipole_eV": "How far joining raises the film's levels against the substrate's, from where a common vacuum level puts them."}, "search": ["the learned potential PET-MAD, with D3's dispersion, relaxed 64 placings of 2 pairs of endings, and has a work of separation of 1.85 J/m² for this one", "TeO₂ ends, before relaxing and in one cell of its face, in O, Te₂ at 0.5 Å, O at 0.8 Å, O₂ at 1.7 Å (the cut goes through a plane of TeO₂, and leaves it partly filled, with O)", "HfSi ends, before relaxing and in one cell of its face, in HfSi, HfSi at 1.3 Å, HfSi at 2.6 Å"], "other_endings": ["in the same DFT with TeO₂ ending in Te₂, O₂ at 0.4 Å, O₂ at 1.3 Å, O₂ at 2.0 Å (the cut goes through a plane of Te₄, and leaves it partly filled, with Te₂), which ranks 0.33 J/m² behind: electron barrier 2.37 eV, hole barrier 1.76 eV, dipole −0.52 eV and work of separation 1.36 J/m², with a bare ionisation energy of 6.07 eV for TeO₂ and Hf–O nearest across (its joined cell's furthest atom, of Te, moved 1.53 Å; less sure, for a rearranged joined cell and the start of a reaction or of mixing)"], "bonding": "shortest distance across 1.91 Å (Hf–O, the film's atom first); contacts within 1.17 times their covalent radii and 0.7 Å of both atoms' shortest: Hf–O 3.9 per nm² at 1.91–1.93 Å, Si–Te 1.9 per nm² at 2.74 Å", "structure": {"cell_A": [[6.754, 0.0, 0.0], [0.0, 7.6, 0.0], [0.0, 0.0, 48.0]], "symbols": "O Te Te O O O O O O O Te Te Te Te O O O O O O O O Te Te Te Te O O O O O O O O Te Te Te Te O O O O O O O O Te Te Te Te O O O O O O O O Te Te Te Te O O O O O O O Te Te O Hf Si Si Hf Hf Si Si Hf Hf Si Si Hf Hf Si Si Hf Hf Si Si Hf Hf Si Si Hf Hf Si Si Hf Hf Si Si Hf Hf Si Si Hf Hf Si Si Hf", "substrate_atoms": 72, "positions_from_the_learned_potential_A": [[5.14, 2.94, 6.74], [3.64, 2.23, 7.43], [6.25, 7.58, 7.54], [4.35, 0.4, 7.74], [0.32, 1.21, 8.66], [6.2, 6.06, 8.61], [2.92, 5.31, 9.45], [3.8, 2.48, 9.34], [1.27, 3.25, 10.22], [5.36, 4.21, 10.47], [3.27, 3.94, 10.59], [0.09, 1.89, 10.73], [6.54, 5.65, 10.69], [3.31, 7.56, 10.86], [5.35, 7.08, 11.09], [1.26, 0.44, 11.16], [3.74, 1.36, 12.08], [2.92, 6.15, 12.08], [6.38, 5.25, 12.79], [0.41, 2.4, 12.75], [4.71, 3.31, 13.7], [2.04, 4.29, 13.7], [0.0, 3.8, 13.96], [3.53, 1.9, 14.11], [3.22, 5.7, 14.11], [0.0, 0.0, 14.27], [2.04, 7.11, 14.52], [4.71, 0.49, 14.52], [0.41, 1.41, 15.45], [6.35, 6.19, 15.45], [2.97, 5.21, 16.15], [3.78, 2.39, 16.15], [1.34, 3.31, 17.08], [5.42, 4.29, 17.08], [3.38, 3.8, 17.34], [0.15, 1.9, 17.49], [6.6, 5.7, 17.49], [3.38, 0.0, 17.64], [5.42, 7.11, 17.9], [1.34, 0.49, 17.9], [3.78, 1.41, 18.83], [2.97, 6.19, 18.83], [6.35, 5.21, 19.53], [0.41, 2.39, 19.53], [4.71, 3.31, 20.46], [2.04, 4.29, 20.46], [0.0, 3.8, 20.71], [3.53, 1.9, 20.87], [3.22, 5.7, 20.87], [0.0, 0.0, 21.02], [2.04, 7.11, 21.27], [4.71, 0.49, 21.27], [0.42, 1.35, 22.24], [6.41, 6.07, 22.1], [2.82, 5.21, 22.94], [3.6, 2.35, 23.01], [1.22, 3.41, 24.12], [5.3, 4.28, 23.69], [3.29, 3.85, 24.17], [6.7, 2.03, 24.47], [6.35, 5.8, 24.21], [3.07, 0.16, 24.19], [5.12, 7.21, 24.11], [1.16, 0.63, 24.91], [3.76, 1.12, 25.66], [2.91, 6.29, 25.52], [5.66, 5.53, 26.14], [6.42, 2.61, 26.34], [3.16, 5.33, 27.93], [6.4, 4.21, 27.6], [3.9, 6.99, 27.04], [2.42, 0.37, 27.79], [5.2, 0.7, 41.15], [3.42, 6.4, 41.26], [0.12, 6.4, 40.22], [2.03, 0.7, 40.02], [4.38, 6.4, 38.67], [6.29, 0.7, 38.65], [2.89, 0.7, 37.46], [0.99, 6.4, 37.42], [5.37, 0.7, 36.09], [3.47, 6.4, 36.02], [0.09, 6.4, 34.87], [1.99, 0.7, 34.8], [4.37, 6.4, 33.49], [6.27, 0.7, 33.43], [2.9, 0.7, 32.26], [1.0, 6.38, 32.24], [5.42, 0.7, 30.88], [3.5, 6.43, 30.86], [0.03, 6.38, 29.66], [1.9, 0.65, 29.6], [5.2, 4.5, 41.15], [3.42, 2.6, 41.26], [0.12, 2.6, 40.22], [2.03, 4.5, 40.02], [4.38, 2.6, 38.67], [6.29, 4.5, 38.65], [2.89, 4.5, 37.46], [0.99, 2.6, 37.42], [5.37, 4.5, 36.09], [3.47, 2.6, 36.02], [0.09, 2.6, 34.87], [1.99, 4.5, 34.8], [4.36, 2.6, 33.47], [6.25, 4.5, 33.42], [2.91, 4.5, 32.21], [1.01, 2.62, 32.26], [5.41, 4.47, 30.82], [3.48, 2.6, 30.75], [0.14, 2.59, 29.73], [2.08, 4.64, 29.36]], "relaxed_positions_A": [[5.14, 2.94, 6.74], [3.64, 2.23, 7.43], [6.25, 7.58, 7.54], [4.35, 0.4, 7.74], [0.32, 1.21, 8.66], [6.2, 6.06, 8.61], [2.92, 5.31, 9.45], [3.8, 2.48, 9.34], [1.27, 3.25, 10.22], [5.36, 4.21, 10.47], [3.27, 3.94, 10.59], [0.09, 1.89, 10.73], [6.54, 5.65, 10.69], [3.31, 7.56, 10.86], [5.35, 7.08, 11.09], [1.26, 0.44, 11.16], [3.74, 1.36, 12.08], [2.92, 6.15, 12.08], [6.38, 5.25, 12.79], [0.41, 2.4, 12.75], [4.71, 3.31, 13.7], [2.04, 4.29, 13.7], [0.0, 3.8, 13.96], [3.53, 1.9, 14.11], [3.22, 5.7, 14.11], [0.0, 0.0, 14.27], [2.04, 7.11, 14.52], [4.71, 0.49, 14.52], [0.41, 1.41, 15.45], [6.35, 6.19, 15.45], [2.97, 5.21, 16.15], [3.78, 2.39, 16.15], [1.34, 3.31, 17.08], [5.42, 4.29, 17.08], [3.38, 3.8, 17.34], [0.15, 1.9, 17.49], [6.6, 5.7, 17.49], [3.38, 0.0, 17.64], [5.42, 7.11, 17.9], [1.34, 0.49, 17.9], [3.78, 1.41, 18.83], [2.97, 6.19, 18.83], [6.35, 5.21, 19.53], [0.41, 2.39, 19.53], [4.71, 3.31, 20.46], [2.04, 4.29, 20.46], [0.0, 3.8, 20.71], [3.53, 1.9, 20.87], [3.22, 5.7, 20.87], [0.0, 0.0, 21.02], [2.04, 7.11, 21.27], [4.71, 0.49, 21.27], [0.42, 1.37, 22.23], [6.39, 6.09, 22.12], [2.85, 5.21, 22.94], [3.63, 2.35, 23.03], [1.26, 3.39, 24.02], [5.32, 4.28, 23.69], [3.31, 3.85, 24.16], [6.76, 2.01, 24.4], [6.41, 5.76, 24.2], [3.14, 0.17, 24.2], [5.2, 7.19, 24.23], [1.22, 0.63, 24.86], [3.78, 1.13, 25.68], [2.94, 6.31, 25.54], [5.73, 5.43, 26.13], [6.57, 2.6, 26.3], [3.21, 5.36, 27.96], [6.5, 4.15, 27.55], [3.95, 6.99, 27.04], [2.56, 0.4, 27.89], [5.29, 0.71, 41.26], [3.51, 6.41, 41.37], [0.21, 6.41, 40.33], [2.11, 0.71, 40.13], [4.47, 6.41, 38.78], [6.38, 0.71, 38.76], [2.98, 0.71, 37.57], [1.08, 6.41, 37.53], [5.46, 0.7, 36.2], [3.55, 6.41, 36.14], [0.18, 6.41, 34.98], [2.08, 0.7, 34.92], [4.44, 6.41, 33.58], [6.35, 0.71, 33.53], [3.0, 0.72, 32.35], [1.1, 6.41, 32.32], [5.52, 0.72, 30.97], [3.59, 6.45, 30.9], [0.12, 6.38, 29.71], [1.96, 0.68, 29.68], [5.29, 4.51, 41.26], [3.51, 2.61, 41.37], [0.21, 2.61, 40.33], [2.11, 4.51, 40.13], [4.47, 2.61, 38.78], [6.38, 4.51, 38.76], [2.98, 4.51, 37.57], [1.08, 2.61, 37.53], [5.46, 4.5, 36.2], [3.55, 2.61, 36.14], [0.18, 2.61, 34.98], [2.08, 4.5, 34.92], [4.45, 2.62, 33.56], [6.34, 4.51, 33.5], [2.98, 4.51, 32.3], [1.1, 2.61, 32.34], [5.51, 4.5, 30.95], [3.55, 2.62, 30.78], [0.2, 2.61, 29.76], [2.16, 4.65, 29.42]], "largest_force_eV_per_A": 0.102}, "notes_on_the_results": {"warnings": ["TeO₂'s bare levels, and so the dipole, are those of its partly filled plane, and may be far from a real surface's. So may the line-up, where the crystals hardly bond.", "The joined cell has rearranged, moving an atom of O in TeO₂ by 1.7 Å, and another search could end elsewhere.", "The crystals have begun to react or mix, and the values include that. These atoms have lost at least half of their shortest bonds to their own crystal, and are bonded to the other: 1 O of TeO₂ (from Te to Hf).", "Alone, the slab of TeO₂ has rearranged, moving an atom of O by 2.5 Å. Its bare levels are that slab's, and the work is measured against it."]}, "run_times": ["structure search with the learned potential PET-MAD and D3 (112 atoms): 379 s on 16 vCPUs (Intel Xeon).", "r²SCAN+rVV10 potentials and edges of a bulk crystal in our DFT code (12 atoms): 5 s on 16 vCPUs (AMD EPYC).", "HSE06 band edges of a bulk crystal in our DFT code (12 atoms): 10 s on 16 vCPUs (AMD EPYC).", "r²SCAN+rVV10 relaxation of a slab in our DFT code, 5 runs (40 to 112 atoms): 79 to 646 s each on 16 vCPUs (Intel Xeon).", "r²SCAN+rVV10 single point of a slab in our DFT code, 5 runs (40 to 112 atoms): 65 to 368 s each on 16 vCPUs (AMD EPYC, Intel Xeon)."]}